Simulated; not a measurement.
{"formula": "Ba8CaB6N12", "space_group": "Pm-3m", "property": "surface energy and band edges", "of": {"face": "(2 1 0)", "terminations": ["half a plane of N, with 2 Ba at 0.45 Å, half a plane of N at 0.62 Å, 2 B (out of CaB3N2) at 1.21 Å and 2 N at 1.80 Å beneath it as cut", "CaBN2 (out of CaB3N2), with half a plane of N at 0.57 Å, 2 Ba at 0.93 Å, half a plane of N at 1.16 Å and B3N2 at 1.77 Å beneath it as cut"]}, "method": {"name": "r²SCAN on a slab", "program": "dft"}, "notes": ["The cut isn't flat, but goes round some atoms.", "The cut breaks 17.1 Ba–N (2.77 to 2.97 Å) and 2.1 Ca–N (2.60 Å) bonds per nm², for the two new faces together.", "The slab's two sides differ, so its energy and stress are their means, and any pair of numbers is in the order of the terminations.", "The slab is bare and stoichiometric. A learned potential (PET-OMat) chose its cut.", "The remaining notes are on the crystal's structure and ground state.", "The gap in r²SCAN is typically 20 to 30% too narrow, by our tests."], "caution": "Some of these results are doubtful; see the notes after them.", "structure": {"cell": {"a": 7.914}, "sites": [["Ba", "8g", 0.2613, 0.2613, 0.2613], ["Ca", "1a", 0, 0, 0], ["B", "3c", 0, 0.5, 0.5], ["B", "3d", 0.5, 0, 0], ["N", "6e", 0.3286, 0, 0], ["N", "6f", 0.1691, 0.5, 0.5]], "relaxed_in": "r²SCAN", "starting_structure": "a guess, made by putting other elements into another crystal's structure, and relaxing or resizing it with learned potentials", "slab": {"atoms": 135, "thickness_A": 17.7, "surface_cell": {"a": 7.91, "b": 17.7, "gamma": 90.0}}}, "values": {"mean_surface_energy_J_per_m2": null, "ionisation_energy_eV": null, "electron_affinity_eV": null}, "ground_state": {"method": "r²SCAN", "program": "dft", "energy_above_hull_meV_per_atom": 3, "magnetic_order": "none"}, "notes_on_the_results": {"notes": ["Those differ slightly, which adds to the error of any difference between the runs, and can by itself fail a check.", "As cut, the slab has an electric field inside, from a polar cut or from charge that passes between its sides, and it wasn't relaxed. Another termination of this face needn't have one. Such a field tilts a slab's levels, and makes its energy depend on its thickness. So its figures are unreliable, and none is given as a value."], "on_the_method": {"known_error": "None applies, since it gives no value."}}, "run_times": {"this_property": ["The learned potential PET-OMat, first guess at the structure, which DFT may not use (27 atoms): 10 s on 4 vCPUs (AMD EPYC).", "The learned potential PET-OMat, screening and relaxations of candidate slabs, 7 runs: from 1.9 min (at most 128 atoms, 1 face) to 11 min (at most 128 atoms, 6 faces) on 16 vCPUs, summing to 33 min.", "r²SCAN single point, 22 runs: from 22 s (27 atoms, 441 k-points) to 15 min (162 atoms, 25 k-points, cell with vacuum) on 16 vCPUs (Intel Xeon), summing to 1.7 h.", "r²SCAN single point, 6 runs (27 atoms): from 18 s (24 k-points) to 32 s (32 k-points) on 4 vCPUs (Intel Xeon), summing to 2.6 min.", "r²SCAN single point, 2 runs (81 atoms, cell with vacuum): 2.2 min (9 k-points) and 8.4 min (49 k-points) on 16 vCPUs (Intel Xeon).", "r²SCAN single point with band energies (27 atoms, 3×3×3 k-mesh, bands at 1 k-point): 17 s on 4 vCPUs (Intel Xeon).", "HSE06 single point (27 atoms, 3×3×3 k-mesh): 13 s on 16 vCPUs (Intel Xeon).", "Together these used 39 vCPU-hours.", "These runs were for 9 cuts of its faces together."]}}